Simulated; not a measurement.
{"material": "Fm-3m LiH(100) on Amm2 BaTiO₃(100)", "family": "junctions of semiconductors and insulators", "design": {"substrate": "BaTiO3 Amm2", "film": "LiH", "fit": 1}, "method": "One abrupt interface between two stoichiometric slabs in vacuum, at 0 K, with the film strained to the substrate. Indices are on the axes of each space group's standard setting. Each crystal was relaxed beforehand in r²SCAN+rVV10 in VASP. The learned potential PET-MAD ranked its faces and endings, and with D3 chose the arrangement, and but for magnetic metals and some other magnets set the film's thinning and inner displacements and each slab's far face, which DFT holds as they are. r²SCAN+rVV10 in our DFT code (PAW, 480 eV, dipole correction) relaxed up to 6 Å on each side of the interface, and the same atoms of each slab alone, for up to three pairs of endings. The values are those of the pair with the highest work of separation less the cost of its two cuts, which is the potential's less what the bare slabs gain in DFT. Band edges are those of the unstrained bulk crystals in HSE06, plus any spin–orbit shift from r²SCAN in VASP, lined up by the atoms' potentials in each slab's middle, and followed to the interface along any field there.", "check_against_measurements": {"summary": "The valence offsets were compared with published measurements on 103 pairs, whatever face was measured, and the conduction offsets on 40, many of them derived from measured gaps. They were 0.91 and 0.93 eV off (root mean square). Half of the valence offsets were within 0.38 eV, but 19 missed by over 1 eV, and the worst by 3.9 eV. Sorted afterwards, those with a face that is said to be made neutral by a partly filled plane, or with a warning of a field, did no better than predicting no change, and those with a gap of over 6 eV were about 1.2 eV off. The work and the dipole are unchecked. About a fifth of the library was added after this comparison: most of its magnets, ordered alloys and semimetals, every crystal of over 24 atoms, and those with Pr, Nd or a noble gas.", "properties": {"valence offset": {"bar": "missed, with a mean error in a change of 0.92 eV, against a bar of 0.35 and 1.76 for predicting no change", "least_change_taken_as_resolved": "0.95 eV"}, "conduction offset": {"bar": "missed, with a mean error in a change of 0.70 eV, against a bar of 0.35 and 1.42 for predicting no change", "least_change_taken_as_resolved": "0.95 eV"}}}, "known_limit": "Our DFT code often warns that a k-mesh, which is shifted off Γ, lacks the crystal's symmetry. For 107 bulk crystals with that warning, the HSE06 gaps were within 0.1 eV of VASP's. Its effect on the slabs is untested.", "warnings": ["Nothing tests how far the two crystals would react in time, or whether this interface could be grown. Other faces, endings or oxygen contents can give very different values."], "substrate": {"formula": "BaTiO3", "space_group": "Amm2", "lattice_lengths_A": [3.972, 5.668, 5.683], "face": "(100)", "cells_in_the_ending": 1, "outer_planes_before_relaxing": "TiO₂, BaO at 2.0 Å", "on_the_relaxed_bare_face": "each element's outermost atom lies at a depth of 0.0 Å for O, 0.1 Å for Ti and 1.9 Å for Ba", "hse06_gap_eV": 3.52, "r2scan_rvv10_gap_without_spin_orbit_coupling_eV": 2.44, "spin_orbit_coupling_included": true, "bare_ionisation_energy_eV": 7.5, "bare_electron_affinity_eV": 3.99}, "film": {"formula": "LiH", "space_group": "Fm-3m", "lattice_lengths_A": [3.991, 3.991, 3.991], "face": "(100)", "cells_in_the_ending": 1, "outer_planes_before_relaxing": "LiH, LiH at 2.0 Å", "on_the_relaxed_bare_face": "each element's outermost atom lies at a depth of 0.0 Å for H and 0.0 Å for Li", "note": "The lattice lengths are the unstrained crystal's, and the bare levels the strained film's.", "hse06_gap_eV": 3.96, "r2scan_rvv10_gap_without_spin_orbit_coupling_eV": 3.59, "spin_orbit_coupling_included": false, "bare_ionisation_energy_eV": 5.2, "bare_electron_affinity_eV": 1.24}, "fit": "2 cells of LiH(100) on 1 of BaTiO₃(100), with [010] along [011], in 16.1 Å² and 61 atoms; the film is strained by +0.7% and +0.4% in the plane and −0.1% along its normal", "values": {"valence_offset_eV": 1.89, "conduction_offset_eV": 2.33, "work_of_separation_J_per_m2": 1.54, "shortest_distance_across_A": 1.95, "interface_dipole_eV": -0.42, "alignment": "staggered (type II), with the lower conduction edge in BaTiO₃ and the higher valence edge in LiH"}, "standard_errors": {}, "definitions": {"valence_offset_eV": "The film's valence edge less the substrate's.", "conduction_offset_eV": "The film's conduction edge less the substrate's.", "work_of_separation_J_per_m2": "The energy to part the interface into two relaxed slabs, with the film still strained.", "shortest_distance_across_A": "The shortest distance between an atom of the substrate and one of the film.", "interface_dipole_eV": "How far joining raises the film's levels against the substrate's, from where a common vacuum level puts them."}, "search": ["the learned potential PET-MAD, with D3's dispersion, relaxed 32 placings of 2 pairs of endings, and has a work of separation of 1.78 J/m² for this one", "BaTiO₃ ends, before relaxing and in one cell of its face, in TiO₂, BaO at 2.0 Å", "LiH ends, before relaxing and in one cell of its face, in LiH, LiH at 2.0 Å"], "other_endings": ["in the same DFT with BaTiO₃ ending in BaO, TiO₂ at 2.0 Å, which ranks 0.87 J/m² behind: valence offset +0.33 eV, conduction offset +0.78 eV, dipole +1.62 eV and work of separation 0.67 J/m², with a bare ionisation energy of 3.91 eV for BaTiO₃ and Li–O nearest across (its joined cell's furthest atom, of Li, moved 0.69 Å)"], "bonding": "shortest distance across 1.95 Å (H–Ti, the film's atom first); contacts within 1.17 times their covalent radii and 0.7 Å of both atoms' shortest: H–Ti 6.2 per nm² at 1.95 Å, Li–O 12.4 per nm² at 2.01 Å", "structure": {"cell_A": [[4.013, 0.0, 0.0], [0.011, 4.013, 0.0], [0.0, 0.0, 50.4]], "symbols": "Ba O Ti O O Ba O Ti O O Ba O Ti O O Ba O Ti O O Ba O Ti O O Li H Li H Li H Li H Li H Li H Li H Li H Li H Li H Li H Li H Li H Li H Li H Li H Li H Li H", "substrate_atoms": 25, "positions_from_the_learned_potential_A": [[0.02, 4.01, 7.36], [2.07, 2.06, 7.31], [1.98, 1.97, 9.2], [2.05, 0.07, 9.22], [0.07, 2.05, 9.22], [0.01, 0.0, 11.26], [2.07, 2.06, 11.25], [1.97, 1.97, 13.22], [2.06, 0.08, 13.22], [0.09, 2.06, 13.22], [0.01, 0.01, 15.2], [2.07, 2.06, 15.2], [1.97, 1.97, 17.19], [2.06, 0.08, 17.19], [0.09, 2.06, 17.19], [0.01, 0.01, 19.18], [2.07, 2.06, 19.18], [1.96, 1.96, 21.11], [2.07, 0.1, 21.17], [0.11, 2.06, 21.17], [0.01, 0.01, 23.19], [2.08, 2.08, 23.16], [1.96, 1.96, 25.03], [2.09, 0.12, 25.17], [0.13, 2.09, 25.16], [0.08, 2.07, 43.02], [0.08, 0.06, 43.09], [0.07, 0.06, 41.11], [0.08, 2.07, 41.1], [0.08, 2.07, 39.13], [0.07, 0.06, 39.13], [0.07, 0.06, 37.14], [2.08, 0.06, 37.14], [0.08, 2.07, 35.14], [0.07, 0.06, 35.14], [0.07, 0.06, 33.15], [2.08, 0.06, 33.15], [0.08, 2.07, 31.17], [0.07, 0.06, 31.22], [0.07, 0.07, 29.19], [0.08, 2.07, 29.25], [0.06, 2.09, 27.12], [0.07, 0.07, 27.42], [2.08, 0.06, 43.02], [2.09, 2.07, 43.09], [2.08, 2.07, 41.11], [2.08, 0.06, 41.1], [2.08, 0.06, 39.13], [2.08, 2.07, 39.13], [2.08, 2.07, 37.14], [0.08, 2.07, 37.14], [2.08, 0.06, 35.14], [2.08, 2.07, 35.14], [2.08, 2.07, 33.15], [0.08, 2.07, 33.15], [2.08, 0.06, 31.17], [2.09, 2.07, 31.2], [2.08, 2.07, 29.22], [2.08, 0.06, 29.25], [2.09, 0.05, 27.12], [2.1, 2.08, 27.04]], "relaxed_positions_A": [[0.02, 4.01, 7.36], [2.07, 2.06, 7.31], [1.98, 1.97, 9.2], [2.05, 0.07, 9.22], [0.07, 2.05, 9.22], [0.01, 0.0, 11.26], [2.07, 2.06, 11.25], [1.97, 1.97, 13.22], [2.06, 0.08, 13.22], [0.09, 2.06, 13.22], [0.01, 0.01, 15.2], [2.07, 2.06, 15.2], [1.97, 1.97, 17.19], [2.06, 0.08, 17.19], [0.09, 2.06, 17.19], [0.01, 0.01, 19.18], [2.07, 2.06, 19.18], [1.96, 1.95, 21.15], [2.06, 0.09, 21.16], [0.1, 2.06, 21.16], [0.0, 0.0, 23.2], [2.08, 2.08, 23.14], [1.95, 1.94, 25.05], [2.07, 0.12, 25.15], [0.12, 2.07, 25.15], [0.07, 2.07, 43.12], [0.07, 0.06, 43.18], [0.07, 0.06, 41.2], [0.07, 2.07, 41.2], [0.07, 2.07, 39.22], [0.07, 0.06, 39.22], [0.07, 0.06, 37.23], [2.07, 0.06, 37.23], [0.07, 2.07, 35.24], [0.07, 0.06, 35.24], [0.07, 0.06, 33.24], [2.07, 0.06, 33.24], [0.07, 2.07, 31.25], [0.07, 0.06, 31.26], [0.07, 0.06, 29.21], [0.07, 2.07, 29.24], [0.04, 2.08, 27.16], [0.07, 0.06, 27.39], [2.08, 0.06, 43.12], [2.08, 2.07, 43.18], [2.08, 2.07, 41.2], [2.08, 0.06, 41.2], [2.07, 0.06, 39.22], [2.08, 2.07, 39.22], [2.08, 2.07, 37.23], [0.07, 2.07, 37.23], [2.07, 0.06, 35.24], [2.08, 2.07, 35.24], [2.08, 2.07, 33.24], [0.07, 2.07, 33.24], [2.07, 0.06, 31.25], [2.08, 2.07, 31.25], [2.07, 2.06, 29.31], [2.07, 0.06, 29.24], [2.08, 0.03, 27.16], [2.09, 2.08, 26.99]], "largest_force_eV_per_A": 0.013}, "run_times": ["structure search with the learned potential PET-MAD and D3 (61 atoms): 125 s on 16 vCPUs (Intel Xeon).", "r²SCAN+rVV10 potentials and edges of a bulk crystal in our DFT code, 2 runs (2 to 5 atoms): 5 to 17 s each on 16 vCPUs (AMD EPYC, Intel Xeon).", "HSE06 band edges of a bulk crystal in our DFT code, 2 runs (2 to 5 atoms): 6 to 19 s each on 16 vCPUs (Intel Xeon).", "r²SCAN+rVV10 relaxation of a slab in our DFT code, 5 runs (25 to 61 atoms): 31 to 173 s each on 16 vCPUs (AMD EPYC).", "r²SCAN+rVV10 single point of a slab in our DFT code, 5 runs (25 to 61 atoms): 7 to 58 s each on 16 vCPUs (AMD EPYC)."]}